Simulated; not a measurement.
{"material": "P4₂/mnm TaO₂(100) on P6₃/m Sr₃GaN₃(0001)", "family": "metals on semiconductors and insulators", "design": {"substrate": "Sr3GaN3", "film": "TaO2", "fit": 1}, "method": "One abrupt interface between two stoichiometric slabs in vacuum, at 0 K, with the film strained to the substrate. Indices are on the axes of each space group's standard setting. Each crystal was relaxed beforehand in r²SCAN+rVV10 in VASP. The learned potential PET-MAD ranked its faces and endings, and with D3 chose the arrangement, and but for magnetic metals and some other magnets set the film's thinning and inner displacements and each slab's far face, which DFT holds as they are. r²SCAN+rVV10 in our DFT code (PAW, 480 eV, dipole correction) relaxed up to 6 Å on each side of the interface, and the same atoms of each slab alone, for up to three pairs of endings. The values are those of the pair with the highest work of separation less the cost of its two cuts, which is the potential's less what the bare slabs gain in DFT. Band edges are those of the unstrained bulk crystals in HSE06, plus any spin–orbit shift from r²SCAN in VASP, lined up by the atoms' potentials in each slab's middle, and followed to the interface along any field there.", "check_against_measurements": {"summary": "The barriers were compared with published measurements on 249 pairs, whatever face was measured and with a pair's two barriers related by its measured gap, and were 0.45 eV off for electrons and 0.53 for holes (root mean square), with the largest misses on wide gaps. Their differences between two substrates under one metal beat predicting none, though for electrons only narrowly without the gaps of over 5 eV, but those between two metals on one substrate didn't: they were 0.44 eV off against 0.38, though 70% of those measured at 0.2 eV or more had the right sign. The works were compared with those of 62 pairs, mostly from liquid drops on ceramics or glass and then raised by 28% (the median by which the solid metals' calculated surface energies exceed their liquids' measured surface tensions), and were 0.76 J/m² too high on average, most of all on nitrides, SiC and diamond, and their differences were worse than predicting none (1.04 against 0.54 J/m²). The dipole is unchecked. Where two metals' barriers were calculated to differ by 0.65 eV or more, the measured difference was typically a third of that, so a ranking of metals is the calculation's, and may not hold in real contacts. The 25 electron barriers that were calculated at 0.6 eV or less, with 1.5 eV or more for holes, were 0.5 eV too low on average. About a fifth of the library was added after this comparison: most of its magnets, ordered alloys and semimetals, every crystal of over 24 atoms, and those with Pr, Nd or a noble gas. Eleven electron barriers with those metals, seven of them Cr's, were then 0.77 eV off, or 0.43 without Cr on BN, which was 2.2 eV too low. Three more were stopped unfinished.", "properties": {"electron barrier": {"bar": "missed, with an error in a change of substrate of 0.63 eV, against a bar of 0.40 and 1.31 for predicting no change", "least_change_taken_as_resolved": "0.65 eV"}, "hole barrier": {"bar": "missed, with an error in a change of substrate of 0.80 eV, against a bar of 0.40 and 1.71 for predicting no change", "least_change_taken_as_resolved": "0.8 eV"}}, "failed": {"a barrier's change between two metals on one substrate": "an error of 0.44 eV, against a bar of 0.40 and 0.38 for predicting no change", "work of separation": "an error in a change of 1.04 J/m², against a bar of 0.45 and 0.54 for predicting no change"}}, "known_limit": "Against measurements of liquid metals on crystals with a gap, this method's works of separation did worse than predicting no change. They are those of ideal, clean faces, and can be many times the measured ones, above all on diamond, SiC and nitrides.", "warnings": ["Nothing tests how far the two crystals would react in time, or whether this interface could be grown. Other faces, endings or oxygen contents can give very different values."], "caution": "Some of these results are doubtful; see the notes after them.", "substrate": {"formula": "Sr3GaN3", "space_group": "P6_3/m", "lattice_lengths_A": [7.549, 7.549, 5.401], "face": "(0001)", "cells_in_the_ending": 1, "outer_planes_before_relaxing": "Sr₃GaN₃, Sr₃GaN₃ at 2.7 Å", "on_the_relaxed_bare_face": "each element's outermost atom lies at a depth of 0.0 Å for Ga, 0.1 Å for Sr and 0.2 Å for N", "hse06_gap_eV": 1.42, "r2scan_rvv10_gap_without_spin_orbit_coupling_eV": 0.83, "spin_orbit_coupling_included": true, "bare_ionisation_energy_eV": 4.11, "bare_electron_affinity_eV": 2.69}, "film": {"formula": "TaO2", "space_group": "P4_2/mnm", "lattice_lengths_A": [4.948, 4.948, 2.853], "face": "(100)", "cells_in_the_ending": 1, "outer_planes_before_relaxing": "O, Ta at 1.1 Å, O at 2.1 Å, O at 2.5 Å", "on_the_relaxed_bare_face": "each element's outermost atom lies at a depth of 0.0 Å for O and 1.3 Å for Ta", "note": "The lattice lengths are the unstrained crystal's, and the bare levels the strained film's.", "bare_work_function_eV": 4.56}, "fit": "7 cells of TaO₂(100) on 2 of Sr₃GaN₃(0001), with [012] along [11-20], in 98.7 Å² and 231 atoms; the film is strained by +0.0% and −0.1% in the plane and +0.2% along its normal", "values": {"electron_barrier_eV": -0.33, "hole_barrier_eV": 1.75, "work_of_separation_J_per_m2": 1.7, "shortest_distance_across_A": 1.81, "interface_dipole_eV": 2.2}, "standard_errors": {"electron_barrier_eV": 0.33, "hole_barrier_eV": 0.33, "interface_dipole_eV": 0.33}, "definitions": {"electron_barrier_eV": "The substrate's conduction edge less the Fermi level.", "hole_barrier_eV": "The Fermi level less the substrate's valence edge.", "work_of_separation_J_per_m2": "The energy to part the interface into two relaxed slabs, with the film still strained.", "shortest_distance_across_A": "The shortest distance between an atom of the substrate and one of the film.", "interface_dipole_eV": "How far joining raises the film's levels against the substrate's, from where a common vacuum level puts them.", "standard_errors": "Rough allowances for tied endings, a field in a slab, charge in r²SCAN's bands or a semimetal's gap on the k-mesh. They aren't statistical, and leave out the method's own error."}, "search": ["the learned potential PET-MAD, with D3's dispersion, relaxed 32 placings, and has a work of separation of 1.47 J/m² for this one", "Sr₃GaN₃ ends, before relaxing and in one cell of its face, in Sr₃GaN₃, Sr₃GaN₃ at 2.7 Å", "TaO₂ ends, before relaxing and in one cell of its face, in O, Ta at 1.1 Å, O at 2.1 Å, O at 2.5 Å"], "other_endings": [], "bonding": "shortest distance across 1.81 Å (Ta–N, the film's atom first); contacts within 1.17 times their covalent radii and 0.7 Å of both atoms' shortest: Ta–N 3.0 per nm² at 1.81–1.97 Å, O–Sr 11.1 per nm² at 2.33–2.84 Å", "structure": {"cell_A": [[7.549, 0.0, 0.0], [0.0, 13.075, 0.0], [0.0, 0.0, 50.4]], "symbols": "Sr Sr Sr Ga N N N Sr Sr Sr Ga N N N Sr Sr Sr Ga N N N Sr Sr Sr Ga N N N Sr Sr Sr Ga N N N Sr Sr Sr Ga N N N Sr Sr Sr Ga N N N Sr Sr Sr Ga N N N Sr Sr Sr Ga N N N Sr Sr Sr Ga N N N Sr Sr Sr Ga N N N Sr Sr Sr Ga N N N Sr Sr Sr Ga N N N Sr Sr Sr Ga N N N Sr Sr Sr Ga N N N Sr Sr Sr Ga N N N Sr Sr Sr Ga N N N Sr Sr Sr Ga N N N O Ta O O Ta O O Ta O O Ta O O Ta O O Ta O O Ta O O Ta O O Ta O O Ta O O Ta O O Ta O O Ta O O Ta O O Ta O O Ta O O Ta O O Ta O O Ta O O Ta O O Ta O O Ta O O Ta O O Ta O O Ta O O Ta O O Ta O O Ta O O Ta O O Ta O O Ta O O Ta O O Ta O O Ta O O Ta O", "substrate_atoms": 126, "positions_from_the_learned_potential_A": [[5.32, 4.7, 7.4], [1.41, 6.11, 7.39], [0.81, 2.26, 7.4], [3.77, 2.18, 7.25], [2.89, 3.89, 7.41], [5.69, 2.08, 7.41], [2.72, 0.56, 7.41], [5.91, 1.87, 10.05], [2.44, 0.48, 10.05], [2.97, 4.19, 10.05], [7.55, 4.36, 10.01], [0.78, 2.62, 10.02], [5.65, 4.55, 10.02], [1.12, 5.91, 10.02], [5.4, 4.68, 12.74], [1.35, 6.06, 12.74], [0.8, 2.34, 12.74], [3.77, 2.18, 12.74], [2.97, 3.91, 12.74], [5.68, 2.01, 12.74], [2.68, 0.62, 12.74], [5.92, 1.86, 15.44], [2.42, 0.48, 15.44], [2.98, 4.2, 15.44], [-0.0, 4.36, 15.44], [0.8, 2.62, 15.44], [5.65, 4.53, 15.44], [1.1, 5.92, 15.44], [5.4, 4.68, 18.14], [1.35, 6.06, 18.14], [0.8, 2.34, 18.14], [3.77, 2.18, 18.14], [2.97, 3.91, 18.14], [5.68, 2.01, 18.14], [2.68, 0.62, 18.14], [5.92, 1.86, 20.84], [2.42, 0.48, 20.84], [2.98, 4.2, 20.84], [-0.0, 4.36, 20.84], [0.8, 2.62, 20.84], [5.65, 4.53, 20.84], [1.1, 5.92, 20.84], [5.4, 4.68, 23.54], [1.35, 6.06, 23.54], [0.8, 2.34, 23.54], [3.77, 2.18, 23.54], [2.97, 3.91, 23.54], [5.68, 2.01, 23.54], [2.68, 0.62, 23.54], [5.96, 1.88, 26.2], [2.38, 0.49, 26.14], [3.07, 4.25, 26.14], [0.09, 4.37, 26.24], [0.86, 2.6, 26.3], [5.75, 4.57, 26.24], [1.2, 5.93, 26.28], [5.58, 5.03, 28.82], [1.42, 5.9, 29.05], [0.82, 2.43, 28.91], [4.11, 2.66, 28.88], [3.07, 4.07, 28.67], [5.8, 2.1, 28.78], [2.17, 0.46, 29.86], [1.55, 11.24, 7.4], [5.18, 12.64, 7.39], [4.58, 8.8, 7.4], [7.54, 8.71, 7.25], [6.67, 10.42, 7.41], [1.91, 8.62, 7.41], [6.5, 7.1, 7.41], [2.14, 8.41, 10.05], [6.21, 7.02, 10.05], [6.75, 10.72, 10.05], [3.77, 10.9, 10.01], [4.55, 9.15, 10.02], [1.87, 11.09, 10.02], [4.89, 12.44, 10.02], [1.63, 11.22, 12.74], [5.12, 12.6, 12.74], [4.57, 8.88, 12.74], [-0.0, 8.72, 12.74], [6.74, 10.45, 12.74], [1.9, 8.55, 12.74], [6.45, 7.15, 12.74], [2.15, 8.4, 15.44], [6.2, 7.02, 15.44], [6.75, 10.74, 15.44], [3.77, 10.9, 15.44], [4.58, 9.16, 15.44], [1.87, 11.07, 15.44], [4.87, 12.46, 15.44], [1.63, 11.22, 18.14], [5.12, 12.6, 18.14], [4.57, 8.88, 18.14], [-0.0, 8.72, 18.14], [6.74, 10.45, 18.14], [1.9, 8.55, 18.14], [6.45, 7.15, 18.14], [2.15, 8.4, 20.84], [6.2, 7.02, 20.84], [6.75, 10.74, 20.84], [3.77, 10.9, 20.84], [4.58, 9.16, 20.84], [1.87, 11.07, 20.84], [4.87, 12.46, 20.84], [1.63, 11.22, 23.54], [5.12, 12.6, 23.54], [4.57, 8.88, 23.54], [-0.0, 8.72, 23.54], [6.74, 10.45, 23.54], [1.9, 8.55, 23.54], [6.45, 7.15, 23.54], [2.11, 8.34, 26.16], [6.24, 7.05, 26.13], [6.68, 10.72, 26.18], [3.69, 10.88, 26.53], [4.51, 9.17, 26.47], [1.76, 11.04, 26.54], [4.8, 12.45, 26.58], [1.52, 11.26, 29.12], [5.19, 12.86, 29.26], [4.64, 8.67, 29.15], [7.55, 8.5, 29.48], [6.73, 10.14, 30.02], [1.8, 8.25, 30.0], [6.68, 7.24, 28.56], [3.75, 0.29, 43.15], [2.95, 1.55, 41.91], [1.63, 10.92, 41.21], [2.08, 0.53, 40.56], [2.4, 11.8, 39.53], [0.56, 11.85, 38.56], [3.28, 12.82, 38.11], [2.92, 1.51, 37.06], [1.5, 10.77, 36.09], [2.08, 0.48, 35.53], [2.35, 11.69, 34.54], [0.46, 11.82, 33.62], [2.96, 12.68, 32.85], [2.56, 1.13, 31.54], [1.5, 10.69, 31.44], [1.6, 2.16, 43.15], [0.8, 3.42, 41.91], [7.02, 12.79, 41.21], [7.47, 2.4, 40.56], [0.24, 0.59, 39.53], [5.95, 0.65, 38.56], [1.13, 1.61, 38.11], [0.77, 3.37, 37.06], [6.91, 12.65, 36.08], [7.42, 2.31, 35.48], [0.34, 0.45, 34.58], [5.92, 0.62, 33.89], [0.9, 1.46, 32.88], [0.62, 3.43, 32.38], [6.41, 12.42, 31.42], [5.91, 11.5, 43.15], [5.11, 12.76, 41.91], [3.79, 9.05, 41.21], [4.24, 11.74, 40.56], [4.56, 9.93, 39.53], [2.72, 9.99, 38.56], [5.44, 10.95, 38.11], [5.08, 12.71, 37.06], [3.7, 8.93, 36.12], [4.16, 11.71, 35.67], [4.42, 10.01, 34.61], [2.69, 9.82, 33.65], [5.46, 10.74, 33.02], [4.94, 12.63, 32.72], [4.01, 8.94, 31.43], [2.67, 7.76, 43.15], [1.87, 9.02, 41.91], [0.55, 5.32, 41.21], [1.0, 8.01, 40.56], [1.32, 6.19, 39.53], [7.03, 6.25, 38.56], [2.2, 7.22, 38.11], [1.85, 8.98, 37.06], [0.42, 5.14, 36.03], [1.07, 8.02, 35.56], [1.25, 6.24, 34.6], [6.99, 6.24, 33.47], [2.14, 7.01, 32.94], [2.05, 8.77, 31.87], [7.38, 4.52, 30.8], [0.52, 9.63, 43.15], [7.27, 10.89, 41.91], [5.94, 7.18, 41.21], [6.4, 9.87, 40.56], [6.71, 8.06, 39.53], [4.87, 8.12, 38.56], [0.05, 9.08, 38.11], [7.24, 10.85, 37.06], [5.87, 7.03, 36.04], [6.35, 9.8, 35.52], [6.86, 8.02, 34.57], [4.95, 8.16, 33.81], [0.05, 8.94, 32.81], [7.18, 10.67, 31.83], [5.08, 6.39, 30.89], [4.83, 5.9, 43.15], [4.03, 7.15, 41.91], [2.71, 3.45, 41.21], [3.16, 6.14, 40.56], [3.48, 4.32, 39.53], [1.64, 4.38, 38.56], [4.36, 5.35, 38.11], [4.0, 7.11, 37.06], [2.56, 3.32, 36.11], [3.08, 6.11, 35.55], [3.48, 4.16, 34.59], [1.59, 4.39, 33.65], [4.18, 5.17, 33.01], [4.12, 7.17, 32.42], [1.99, 2.94, 31.11], [6.99, 4.03, 43.15], [6.19, 5.28, 41.91], [4.87, 1.58, 41.21], [5.32, 4.27, 40.56], [5.63, 2.46, 39.53], [3.8, 2.52, 38.56], [6.52, 3.48, 38.11], [6.16, 5.24, 37.06], [4.76, 1.44, 36.14], [5.25, 4.26, 35.61], [5.42, 2.5, 34.63], [3.67, 2.41, 33.65], [6.27, 3.26, 32.95], [6.03, 5.17, 32.23], [4.46, 0.93, 31.39]], "relaxed_positions_A": [[5.32, 4.7, 7.4], [1.41, 6.11, 7.39], [0.81, 2.26, 7.4], [3.77, 2.18, 7.25], [2.89, 3.89, 7.41], [5.69, 2.08, 7.41], [2.72, 0.56, 7.41], [5.91, 1.87, 10.05], [2.44, 0.48, 10.05], [2.97, 4.19, 10.05], [7.55, 4.36, 10.01], [0.78, 2.62, 10.02], [5.65, 4.55, 10.02], [1.12, 5.91, 10.02], [5.4, 4.68, 12.74], [1.35, 6.06, 12.74], [0.8, 2.34, 12.74], [3.77, 2.18, 12.74], [2.97, 3.91, 12.74], [5.68, 2.01, 12.74], [2.68, 0.62, 12.74], [5.92, 1.86, 15.44], [2.42, 0.48, 15.44], [2.98, 4.2, 15.44], [0.0, 4.36, 15.44], [0.8, 2.62, 15.44], [5.65, 4.53, 15.44], [1.1, 5.92, 15.44], [5.4, 4.68, 18.14], [1.35, 6.06, 18.14], [0.8, 2.34, 18.14], [3.77, 2.18, 18.14], [2.97, 3.91, 18.14], [5.68, 2.01, 18.14], [2.68, 0.62, 18.14], [5.92, 1.86, 20.84], [2.42, 0.48, 20.84], [2.98, 4.2, 20.84], [0.0, 4.36, 20.84], [0.8, 2.62, 20.84], [5.65, 4.53, 20.84], [1.1, 5.92, 20.84], [5.4, 4.68, 23.54], [1.35, 6.06, 23.54], [0.8, 2.34, 23.54], [3.77, 2.18, 23.54], [2.97, 3.91, 23.54], [5.68, 2.01, 23.54], [2.68, 0.62, 23.54], [5.89, 1.94, 26.24], [2.4, 0.51, 26.24], [3.03, 4.23, 26.2], [0.07, 4.38, 26.15], [0.83, 2.61, 26.17], [5.74, 4.58, 26.11], [1.18, 5.93, 26.15], [5.45, 4.87, 28.75], [1.41, 5.86, 29.19], [0.66, 2.6, 28.82], [3.88, 2.44, 29.22], [3.08, 4.07, 28.65], [5.7, 2.28, 28.73], [1.16, 0.31, 29.79], [1.55, 11.24, 7.4], [5.18, 12.64, 7.39], [4.58, 8.8, 7.4], [7.54, 8.71, 7.25], [6.67, 10.42, 7.41], [1.91, 8.62, 7.41], [6.5, 7.1, 7.41], [2.14, 8.41, 10.05], [6.21, 7.02, 10.05], [6.75, 10.72, 10.05], [3.77, 10.9, 10.01], [4.55, 9.15, 10.02], [1.87, 11.09, 10.02], [4.89, 12.44, 10.02], [1.63, 11.22, 12.74], [5.12, 12.6, 12.74], [4.57, 8.88, 12.74], [0.0, 8.72, 12.74], [6.74, 10.45, 12.74], [1.9, 8.55, 12.74], [6.45, 7.15, 12.74], [2.15, 8.4, 15.44], [6.2, 7.02, 15.44], [6.75, 10.74, 15.44], [3.77, 10.9, 15.44], [4.58, 9.16, 15.44], [1.87, 11.07, 15.44], [4.87, 12.46, 15.44], [1.63, 11.22, 18.14], [5.12, 12.6, 18.14], [4.57, 8.88, 18.14], [0.0, 8.72, 18.14], [6.74, 10.45, 18.14], [1.9, 8.55, 18.14], [6.45, 7.15, 18.14], [2.15, 8.4, 20.84], [6.2, 7.02, 20.84], [6.75, 10.74, 20.84], [3.77, 10.9, 20.84], [4.58, 9.16, 20.84], [1.87, 11.07, 20.84], [4.87, 12.46, 20.84], [1.63, 11.22, 23.54], [5.12, 12.6, 23.54], [4.57, 8.88, 23.54], [0.0, 8.72, 23.54], [6.74, 10.45, 23.54], [1.9, 8.55, 23.54], [6.45, 7.15, 23.54], [2.11, 8.33, 26.22], [6.25, 7.03, 26.13], [6.72, 10.69, 26.27], [3.74, 10.88, 26.4], [4.53, 9.15, 26.38], [1.82, 11.04, 26.45], [4.85, 12.43, 26.39], [2.05, 11.2, 29.2], [5.78, 12.93, 29.21], [4.65, 8.54, 29.14], [7.57, 8.58, 29.31], [6.73, 10.2, 29.85], [1.81, 8.34, 29.83], [6.71, 7.23, 28.51], [3.61, 0.29, 42.99], [2.81, 1.55, 41.75], [1.48, 10.92, 41.04], [1.94, 0.53, 40.4], [2.25, 11.8, 39.36], [0.41, 11.86, 38.39], [3.14, 12.82, 37.94], [2.78, 1.51, 36.9], [1.36, 10.77, 35.95], [1.8, 0.46, 35.44], [2.28, 11.69, 34.35], [0.33, 11.79, 33.53], [2.81, 13.01, 32.92], [2.29, 0.92, 31.07], [1.47, 10.74, 31.42], [1.45, 2.16, 42.99], [0.65, 3.42, 41.75], [6.88, 12.79, 41.04], [7.33, 2.4, 40.4], [0.1, 0.59, 39.36], [5.81, 0.65, 38.39], [0.98, 1.61, 37.94], [0.62, 3.38, 36.9], [6.7, 12.63, 35.9], [7.28, 2.29, 35.38], [0.14, 0.48, 34.37], [5.63, 0.52, 33.61], [0.67, 1.49, 32.78], [0.54, 3.41, 32.24], [6.35, 12.44, 31.43], [5.76, 11.5, 42.99], [4.96, 12.76, 41.75], [3.64, 9.05, 41.04], [4.09, 11.74, 40.4], [4.41, 9.93, 39.36], [2.57, 9.99, 38.39], [5.29, 10.95, 37.94], [4.94, 12.71, 36.9], [3.55, 8.94, 36.0], [3.99, 11.71, 35.57], [4.27, 10.03, 34.43], [2.52, 9.75, 33.54], [5.42, 10.61, 32.88], [4.63, 12.37, 32.52], [3.9, 9.0, 31.32], [2.53, 7.76, 42.99], [1.73, 9.02, 41.75], [0.41, 5.32, 41.04], [0.86, 8.01, 40.4], [1.17, 6.19, 39.36], [6.88, 6.25, 38.39], [2.06, 7.22, 37.94], [1.7, 8.98, 36.9], [0.26, 5.14, 35.85], [0.96, 7.99, 35.41], [1.13, 6.24, 34.45], [6.89, 6.25, 33.33], [2.0, 6.98, 32.74], [1.94, 8.78, 31.74], [7.3, 4.52, 30.69], [0.37, 9.63, 42.99], [7.12, 10.89, 41.75], [5.8, 7.18, 41.04], [6.25, 9.87, 40.4], [6.57, 8.06, 39.36], [4.73, 8.12, 38.39], [-0.1, 9.08, 37.94], [7.09, 10.85, 36.9], [5.75, 7.02, 35.89], [6.23, 9.8, 35.42], [6.73, 8.06, 34.4], [4.82, 8.11, 33.71], [-0.05, 8.92, 32.68], [7.12, 10.73, 31.7], [4.97, 6.4, 30.8], [4.68, 5.9, 42.99], [3.88, 7.15, 41.75], [2.56, 3.45, 41.04], [3.01, 6.14, 40.4], [3.33, 4.33, 39.36], [1.49, 4.38, 38.39], [4.22, 5.35, 37.94], [3.86, 7.11, 36.9], [2.4, 3.33, 35.92], [2.95, 6.11, 35.42], [3.42, 4.15, 34.44], [1.53, 4.39, 33.5], [4.1, 5.26, 32.94], [3.98, 7.23, 32.27], [1.8, 2.82, 30.92], [6.84, 4.03, 42.99], [6.04, 5.29, 41.75], [4.72, 1.58, 41.04], [5.17, 4.27, 40.4], [5.49, 2.46, 39.36], [3.65, 2.52, 38.39], [6.37, 3.48, 37.94], [6.01, 5.24, 36.9], [4.59, 1.39, 35.94], [5.21, 4.2, 35.44], [5.32, 2.42, 34.43], [3.64, 2.52, 33.37], [6.19, 3.21, 32.8], [5.97, 5.13, 32.14], [3.81, -0.51, 30.72]], "largest_force_eV_per_A": 0.042}, "notes_on_the_results": {"warnings": ["The Fermi level has reached r²SCAN's own conduction band, whose carriers hold it back, so the barriers are less sure. The edges are read just behind the relaxed atoms.", "A negative barrier's size isn't reliable, since the edges were corrected after the charge had settled, and the k-mesh misses the band's extremum. It means that there is little or no barrier, and that the other is about the gap.", "The joined cell has rearranged, moving an atom of N in Sr₃GaN₃ by 1.8 Å and an atom of O in TaO₂ by 2.0 Å, and another search could end elsewhere.", "The crystals have begun to react or mix, and the values include that. These atoms have lost at least half of their shortest bonds to their own crystal, and are bonded to the other: 1 N of Sr₃GaN₃ (from Ga to Ta)."]}, "run_times": ["structure search with the learned potential PET-MAD and D3 (231 atoms): 528 s on 16 vCPUs (AMD EPYC).", "r²SCAN+rVV10 potentials and edges of a bulk crystal in our DFT code (14 atoms): 10 s on 16 vCPUs (AMD EPYC).", "HSE06 band edges of a bulk crystal in our DFT code (14 atoms): 19 s on 16 vCPUs (AMD EPYC).", "r²SCAN+rVV10 relaxation of a slab in our DFT code, 4 runs (105 to 231 atoms): 104 to 3,978 s each on 16 vCPUs (AMD EPYC, Intel Xeon).", "r²SCAN+rVV10 single point of a slab in our DFT code (231 atoms): 705 s on 60 vCPUs (Intel Xeon).", "r²SCAN+rVV10 single point of a slab in our DFT code, 2 runs (105 to 126 atoms): 125 to 227 s each on 16 vCPUs (AMD EPYC, Intel Xeon)."]}